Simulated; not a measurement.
{"material": "Fm-3m PbF₂(110) on Cmcm SnSe(010)", "family": "junctions of semiconductors and insulators", "design": {"substrate": "SnSe Cmcm", "film": "PbF2", "fit": 1}, "method": "One abrupt interface between two stoichiometric slabs in vacuum, at 0 K, with the film strained to the substrate. Indices are on the axes of each space group's standard setting. Each crystal was relaxed beforehand in r²SCAN+rVV10 in VASP. The learned potential PET-MAD ranked its faces and endings, and with D3 chose the arrangement, and but for magnetic metals and some other magnets set the film's thinning and inner displacements and each slab's far face, which DFT holds as they are. r²SCAN+rVV10 in our DFT code (PAW, 480 eV, dipole correction) relaxed up to 6 Å on each side of the interface, and the same atoms of each slab alone, for up to three pairs of endings. The values are those of the pair with the highest work of separation less the cost of its two cuts, which is the potential's less what the bare slabs gain in DFT. Band edges are those of the unstrained bulk crystals in HSE06, plus any spin–orbit shift, lined up by the atoms' potentials in each slab's middle, and followed to the interface along any field there. The spin–orbit shifts of PbF₂ are HSE06's own, on that build. They're how far the whole zone's edges move, against the mean potential, when the coupling is turned on. The spin–orbit shifts of SnSe are from r²SCAN in VASP.", "check_against_measurements": {"summary": "The valence offsets were compared with published measurements on 103 pairs, whatever face was measured, and the conduction offsets on 40, many of them derived from measured gaps. They were 0.91 and 0.93 eV off (root mean square). Half of the valence offsets were within 0.38 eV, but 19 missed by over 1 eV, and the worst by 3.9 eV. Sorted afterwards, those with a face that is said to be made neutral by a partly filled plane, or with a warning of a field, did no better than predicting no change, and those with a gap of over 6 eV were about 1.2 eV off. The work and the dipole are unchecked. About a fifth of the library was added after this comparison: most of its magnets, ordered alloys and semimetals, every crystal of over 24 atoms, and those with Pr, Nd or a noble gas.", "properties": {"valence offset": {"bar": "missed, with a mean error in a change of 0.92 eV, against a bar of 0.35 and 1.76 for predicting no change", "least_change_taken_as_resolved": "0.95 eV"}, "conduction offset": {"bar": "missed, with a mean error in a change of 0.70 eV, against a bar of 0.35 and 1.42 for predicting no change", "least_change_taken_as_resolved": "0.95 eV"}}}, "known_limit": "Our DFT code often warns that a k-mesh, which is shifted off Γ, lacks the crystal's symmetry. For 107 bulk crystals with that warning, the HSE06 gaps were within 0.1 eV of VASP's. Its effect on the slabs is untested.", "warnings": ["Nothing tests how far the two crystals would react in time, or whether this interface could be grown. Other faces, endings or oxygen contents can give very different values."], "caution": "Some of these results are doubtful; see the notes after them.", "substrate": {"formula": "SnSe", "space_group": "Cmcm", "lattice_lengths_A": [4.255, 11.738, 4.228], "face": "(010)", "cells_in_the_ending": 1, "outer_planes_before_relaxing": "SnSe, SnSe at 2.8 Å", "on_the_relaxed_bare_face": "each element's outermost atom lies at a depth of 0.0 Å for Sn and 0.3 Å for Se", "hse06_gap_eV": 0.49, "r2scan_rvv10_gap_without_spin_orbit_coupling_eV": 0.32, "spin_orbit_coupling_included": true, "bare_ionisation_energy_eV": 4.44, "bare_electron_affinity_eV": 3.96}, "film": {"formula": "PbF2", "space_group": "Fm-3m", "lattice_lengths_A": [5.894, 5.894, 5.894], "face": "(110)", "cells_in_the_ending": 1, "outer_planes_before_relaxing": "PbF₂, PbF₂ at 2.1 Å", "on_the_relaxed_bare_face": "each element's outermost atom lies at a depth of 0.0 Å for Pb and 0.0 Å for F", "note": "The lattice lengths are the unstrained crystal's, and the bare levels the strained film's.", "hse06_gap_eV": 5.32, "r2scan_rvv10_gap_without_spin_orbit_coupling_eV": 4.88, "spin_orbit_coupling_included": true, "bare_ionisation_energy_eV": 7.18, "bare_electron_affinity_eV": 1.85}, "fit": "3 cells of PbF₂(110) on 4 of SnSe(010), with [001] along [101], in 72.0 Å² and 145 atoms; the film is strained by +1.8% and −4.0% in the plane and +1.4% along its normal", "values": {"valence_offset_eV": -2.89, "conduction_offset_eV": 1.95, "work_of_separation_J_per_m2": 0.33, "shortest_distance_across_A": 3.08, "interface_dipole_eV": -0.16, "alignment": "straddling (type I), with the lower conduction edge in SnSe and the higher valence edge in SnSe"}, "standard_errors": {}, "definitions": {"valence_offset_eV": "The film's valence edge less the substrate's.", "conduction_offset_eV": "The film's conduction edge less the substrate's.", "work_of_separation_J_per_m2": "The energy to part the interface into two relaxed slabs, with the film still strained.", "shortest_distance_across_A": "The shortest distance between an atom of the substrate and one of the film.", "interface_dipole_eV": "How far joining raises the film's levels against the substrate's, from where a common vacuum level puts them."}, "search": ["the learned potential PET-MAD, with D3's dispersion, relaxed 32 placings, and has a work of separation of 0.33 J/m² for this one", "SnSe ends, before relaxing and in one cell of its face, in SnSe, SnSe at 2.8 Å", "PbF₂ ends, before relaxing and in one cell of its face, in PbF₂, PbF₂ at 2.1 Å"], "other_endings": [], "bonding": "shortest distance across 3.08 Å (F–Sn, the film's atom first); contacts within 1.17 times their covalent radii and 0.7 Å of both atoms' shortest: none", "structure": {"cell_A": [[4.228, 4.255, 0.0], [-8.457, 8.51, 0.0], [0.0, 0.0, 53.76]], "symbols": "Sn Se Se Sn Sn Se Se Sn Sn Se Se Sn Sn Se Se Sn Sn Se Se Sn Sn Se Se Sn Sn Se Se Sn Sn Se Se Sn Sn Se Se Sn Sn Se Se Sn Sn Se Se Sn Sn Se Se Sn Sn Se Se Sn Sn Se Se Sn Sn Se Se Sn Sn Se Se Sn Pb F F Pb F F Pb F F Pb F F Pb F F Pb F F Pb F F Pb F F Pb F F Pb F F Pb F F Pb F F Pb F F Pb F F Pb F F Pb F F Pb F F Pb F F Pb F F Pb F F Pb F F Pb F F Pb F F Pb F F Pb F F Pb F F Pb F F", "substrate_atoms": 64, "positions_from_the_learned_potential_A": [[-3.31, 4.09, 6.66], [-1.04, 6.31, 6.91], [-3.16, 4.18, 9.36], [-1.21, 6.19, 9.61], [-3.17, 6.38, 12.6], [-1.06, 4.26, 12.84], [-3.17, 6.38, 15.3], [-1.06, 4.26, 15.55], [-3.17, 4.26, 18.47], [-1.06, 6.38, 18.71], [-3.17, 4.26, 21.17], [-1.06, 6.38, 21.42], [-2.97, 6.21, 24.42], [-1.11, 8.33, 24.63], [-3.23, 6.21, 27.13], [-0.98, 3.95, 27.42], [-3.31, 8.34, 6.66], [-5.26, 6.31, 6.91], [-3.16, 8.43, 9.36], [-5.44, 6.19, 9.61], [-3.17, 10.64, 12.6], [-1.06, 8.51, 12.84], [-3.17, 10.64, 15.3], [-1.06, 8.51, 15.55], [-3.17, 8.51, 18.47], [-5.29, 6.38, 18.71], [-3.17, 8.51, 21.17], [-5.29, 6.38, 21.42], [-3.08, 10.31, 24.38], [-5.2, 8.49, 24.64], [-3.1, 10.64, 27.08], [-0.8, 8.41, 27.33], [-7.54, 8.34, 6.66], [-5.26, 10.57, 6.91], [-7.38, 8.43, 9.36], [-5.44, 10.45, 9.61], [1.06, 2.13, 12.6], [-5.29, 8.51, 12.84], [1.06, 2.13, 15.3], [-5.29, 8.51, 15.55], [-7.4, 8.51, 18.47], [-5.29, 10.64, 18.71], [-7.4, 8.51, 21.17], [-5.29, 10.64, 21.42], [1.27, 1.92, 24.38], [3.1, 4.09, 24.59], [1.0, 1.96, 27.1], [-5.26, 8.23, 27.39], [0.92, 4.09, 6.66], [-1.04, 2.06, 6.91], [1.07, 4.18, 9.36], [-1.21, 1.94, 9.61], [1.06, 6.38, 12.6], [3.17, 4.26, 12.84], [1.06, 6.38, 15.3], [3.17, 4.26, 15.55], [1.06, 4.26, 18.47], [-1.06, 2.13, 18.71], [1.06, 4.26, 21.17], [-1.06, 2.13, 21.42], [1.14, 6.07, 24.36], [-0.96, 4.26, 24.72], [1.19, 6.41, 27.09], [3.39, 4.17, 27.27], [-2.54, 8.48, 47.1], [-2.92, 10.93, 47.05], [-4.97, 8.88, 47.05], [-6.07, 7.77, 45.18], [-3.52, 7.49, 45.15], [-4.38, 12.31, 45.16], [-2.54, 8.48, 42.93], [-2.86, 10.98, 42.95], [-5.03, 8.82, 42.94], [-6.06, 7.77, 40.84], [-3.57, 7.44, 40.84], [-1.51, 9.52, 40.84], [-2.54, 8.48, 38.73], [-2.86, 10.99, 38.73], [-5.04, 8.81, 38.73], [-6.06, 7.77, 36.62], [-3.57, 7.44, 36.62], [-1.51, 9.52, 36.62], [-2.54, 8.48, 34.54], [-2.86, 10.98, 34.5], [-5.02, 8.82, 34.51], [-6.07, 7.76, 32.31], [-3.55, 7.48, 32.33], [-1.54, 9.46, 32.31], [-2.54, 8.49, 30.38], [-2.92, 10.94, 30.41], [-5.0, 8.82, 30.34], [-5.36, 11.32, 47.1], [2.71, 5.25, 47.05], [0.66, 3.2, 47.05], [-0.43, 2.09, 45.18], [-6.34, 10.33, 45.15], [1.26, 6.64, 45.16], [-5.36, 11.32, 42.93], [2.77, 5.31, 42.95], [0.61, 3.15, 42.94], [-0.43, 2.1, 40.84], [-6.39, 10.28, 40.84], [-4.33, 12.36, 40.84], [-5.36, 11.31, 38.73], [2.78, 5.31, 38.73], [0.6, 3.14, 38.73], [-0.43, 2.1, 36.62], [-6.39, 10.28, 36.62], [-4.33, 12.36, 36.62], [-5.36, 11.32, 34.54], [2.77, 5.31, 34.5], [0.62, 3.15, 34.5], [-0.42, 2.1, 32.28], [-6.36, 10.29, 32.33], [-4.39, 12.31, 32.33], [-5.37, 11.29, 30.4], [2.78, 5.26, 30.34], [0.67, 3.23, 30.38], [0.28, 5.64, 47.1], [-0.11, 8.09, 47.05], [-2.15, 6.04, 47.05], [-3.25, 4.93, 45.18], [-0.7, 4.65, 45.15], [-1.56, 9.47, 45.16], [0.28, 5.64, 42.93], [-0.05, 8.14, 42.95], [-2.21, 5.98, 42.94], [-3.24, 4.93, 40.84], [-0.75, 4.6, 40.84], [1.31, 6.69, 40.84], [0.28, 5.64, 38.73], [-0.04, 8.15, 38.73], [-2.22, 5.98, 38.73], [-3.24, 4.93, 36.62], [-0.75, 4.6, 36.62], [1.31, 6.69, 36.62], [0.28, 5.64, 34.54], [-0.05, 8.14, 34.51], [-2.21, 5.99, 34.49], [-3.22, 4.94, 32.28], [-0.7, 4.63, 32.34], [1.29, 6.67, 32.32], [0.32, 5.67, 30.37], [-0.04, 8.16, 30.28], [-2.09, 6.09, 30.44]], "relaxed_positions_A": [[-3.31, 4.09, 6.66], [-1.04, 6.31, 6.91], [-3.16, 4.18, 9.36], [-1.21, 6.19, 9.61], [-3.17, 6.38, 12.6], [-1.06, 4.26, 12.84], [-3.17, 6.38, 15.3], [-1.06, 4.26, 15.55], [-3.17, 4.26, 18.47], [-1.06, 6.38, 18.71], [-3.17, 4.26, 21.17], [-1.06, 6.38, 21.42], [-3.02, 6.19, 24.43], [-1.09, 8.39, 24.58], [-3.2, 6.25, 27.15], [-1.0, 3.95, 27.42], [-3.31, 8.34, 6.66], [-5.26, 6.31, 6.91], [-3.16, 8.43, 9.36], [-5.44, 6.19, 9.61], [-3.17, 10.64, 12.6], [-1.06, 8.51, 12.84], [-3.17, 10.64, 15.3], [-1.06, 8.51, 15.55], [-3.17, 8.51, 18.47], [-5.29, 6.38, 18.71], [-3.17, 8.51, 21.17], [-5.29, 6.38, 21.42], [-3.13, 10.32, 24.39], [-5.26, 8.45, 24.61], [-3.16, 10.59, 27.09], [-0.82, 8.41, 27.28], [-7.54, 8.34, 6.66], [-5.26, 10.57, 6.91], [-7.38, 8.43, 9.36], [-5.44, 10.45, 9.61], [1.06, 2.13, 12.6], [-5.29, 8.51, 12.84], [1.06, 2.13, 15.3], [-5.29, 8.51, 15.55], [-7.4, 8.51, 18.47], [-5.29, 10.64, 18.71], [-7.4, 8.51, 21.17], [-5.29, 10.64, 21.42], [1.22, 1.92, 24.39], [3.12, 4.13, 24.54], [1.02, 1.99, 27.11], [-5.27, 8.22, 27.36], [0.92, 4.09, 6.66], [-1.04, 2.06, 6.91], [1.07, 4.18, 9.36], [-1.21, 1.94, 9.61], [1.06, 6.38, 12.6], [3.17, 4.26, 12.84], [1.06, 6.38, 15.3], [3.17, 4.26, 15.55], [1.06, 4.26, 18.47], [-1.06, 2.13, 18.71], [1.06, 4.26, 21.17], [-1.06, 2.13, 21.42], [1.1, 6.08, 24.35], [-1.0, 4.24, 24.71], [1.14, 6.38, 27.08], [3.36, 4.17, 27.23], [-2.54, 8.48, 47.06], [-2.92, 10.93, 47.01], [-4.97, 8.88, 47.01], [-6.06, 7.77, 45.14], [-3.51, 7.49, 45.11], [-4.37, 12.31, 45.12], [-2.54, 8.48, 42.89], [-2.86, 10.98, 42.9], [-5.03, 8.82, 42.9], [-6.06, 7.77, 40.8], [-3.56, 7.44, 40.8], [-1.51, 9.52, 40.8], [-2.54, 8.48, 38.69], [-2.86, 10.99, 38.69], [-5.03, 8.81, 38.69], [-6.06, 7.77, 36.58], [-3.56, 7.44, 36.58], [-1.51, 9.52, 36.58], [-2.53, 8.48, 34.5], [-2.86, 10.98, 34.48], [-5.02, 8.82, 34.49], [-6.07, 7.76, 32.3], [-3.54, 7.49, 32.3], [-1.54, 9.46, 32.29], [-2.54, 8.5, 30.36], [-2.91, 10.95, 30.41], [-5.0, 8.83, 30.37], [-5.36, 11.32, 47.06], [2.72, 5.25, 47.01], [0.67, 3.2, 47.01], [-0.42, 2.09, 45.14], [-6.33, 10.33, 45.11], [1.26, 6.64, 45.12], [-5.36, 11.32, 42.89], [2.78, 5.31, 42.9], [0.61, 3.15, 42.9], [-0.42, 2.1, 40.8], [-6.38, 10.28, 40.8], [-4.33, 12.36, 40.8], [-5.36, 11.32, 38.69], [2.78, 5.31, 38.69], [0.61, 3.14, 38.69], [-0.42, 2.1, 36.58], [-6.38, 10.28, 36.58], [-4.33, 12.36, 36.58], [-5.36, 11.32, 34.51], [2.77, 5.31, 34.48], [0.61, 3.14, 34.48], [-0.42, 2.11, 32.27], [-6.35, 10.3, 32.31], [-4.39, 12.31, 32.31], [-5.37, 11.3, 30.38], [2.76, 5.27, 30.36], [0.67, 3.22, 30.4], [0.28, 5.64, 47.06], [-0.1, 8.09, 47.01], [-2.15, 6.04, 47.01], [-3.24, 4.93, 45.14], [-0.69, 4.65, 45.11], [-1.56, 9.47, 45.12], [0.28, 5.64, 42.89], [-0.04, 8.14, 42.9], [-2.21, 5.98, 42.9], [-3.24, 4.93, 40.8], [-0.75, 4.6, 40.8], [1.31, 6.69, 40.8], [0.28, 5.64, 38.69], [-0.04, 8.15, 38.69], [-2.21, 5.98, 38.69], [-3.24, 4.93, 36.58], [-0.75, 4.6, 36.58], [1.31, 6.69, 36.58], [0.28, 5.64, 34.5], [-0.04, 8.14, 34.48], [-2.21, 5.99, 34.48], [-3.22, 4.95, 32.26], [-0.71, 4.63, 32.31], [1.28, 6.66, 32.3], [0.31, 5.67, 30.36], [-0.04, 8.15, 30.31], [-2.11, 6.09, 30.44]], "largest_force_eV_per_A": 0.065}, "notes_on_the_results": {"warnings": ["The comparison with measurements had no search of the whole zone, and took every spin–orbit shift from r²SCAN, so it doesn't test how the edges of PbF₂ are found here."]}, "run_times": ["structure search with the learned potential PET-MAD and D3 (145 atoms): 507 s on 16 vCPUs (AMD EPYC).", "r²SCAN+rVV10 potentials and edges of a bulk crystal in our DFT code, 2 runs (3 to 4 atoms): 5 to 6 s each on 16 vCPUs (AMD EPYC).", "HSE06 band edges of a bulk crystal in our DFT code, 2 runs (3 to 4 atoms): 6 to 9 s each on 16 vCPUs (AMD EPYC).", "r²SCAN+rVV10 relaxation of a slab in our DFT code, 3 runs (64 to 145 atoms): 113 to 744 s each on 16 vCPUs (Intel Xeon).", "r²SCAN+rVV10 single point of a slab in our DFT code, 3 runs (64 to 145 atoms): 79 to 406 s each on 16 vCPUs (Intel Xeon).", "HSE06 band edges of SnSe, at listed points and over the zone, in our DFT code (4 atoms): 21 s on 16 vCPUs (Intel Xeon).", "HSE06 band edges of PbF₂, at listed points and over the zone, in our DFT code (3 atoms): 8 s on 16 vCPUs (AMD EPYC).", "HSE06 band edges of PbF₂ over the zone, without and with spin–orbit coupling, each started from r²SCAN, in our DFT code (3 atoms): 28 s on 16 vCPUs (Intel Xeon)."]}